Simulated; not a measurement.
{"material": "AlN with Sc on 50% of the cation sites, as a (0001) film at +3% biaxial strain", "wanted": "its permittivity, stiffness and piezoelectric constants", "series": ["AlN with n Sc on cation sites, in a cell of 48 formula units, as a film at +3% strain: the number n changes", "AlN with 24 Sc on cation sites, in a cell of 48 formula units, as a film: the strain changes"], "method": "Plane-wave PAW DFT, at 0 K, in a neutral periodic cell of 48 formula units, Al24Sc24N48, with a smooth cutoff centred at 570 eV. Structures were searched with the learned potential PET-MAD, and relaxed on the forces of r²SCAN+rVV10. The cations are in one fixed quasi-random arrangement. The film is a bulk cell with no surfaces, whose plane is held at this strain from the same composition's stress-free wurtzite phase (positive is tensile). Its height is free.", "phases": {"wurtzite": {"not_found": "It had 2 of its 24 columns turn over. It ended with a mean buckling of -0.03 Å, 22 columns flat, and its atoms 0.12 Å rms sideways from their sites."}}, "run_times": ["one phase's search with PET-MAD, and its r²SCAN+rVV10 relaxations (96 atoms): 191 s on 4 vCPUs (AMD EPYC).", "one phase's search with PET-MAD, and its r²SCAN+rVV10 relaxations (96 atoms): 192 s on 8 vCPUs (AMD EPYC).", "one phase's r²SCAN+rVV10 relaxations in the DFT code as a clamped film, with starts and steps from PET-MAD (96 atoms): 167 s on 4 vCPUs (AMD EPYC)."]}